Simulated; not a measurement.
{"film": "amorphous Ga–Zn oxide (Ga:Zn = 1:2)", "defect": "an oxygen vacancy", "series": "Oxygen vacancies in amorphous Ga–Zn oxide (Ga:Zn = 1:2), from site to site", "method": "Plane-wave PAW DFT in our DFT code, at the one k-point (¼, ¼, ¼) and at the film's own fixed lattice. r²SCAN found the structures, with the middle of a smooth cutoff at 330 eV in the searches and then at 540 eV. HSE06, DD-PBE0 and HISS are single points at those structures, at 510 eV. DD-PBE0 has 1/ε∞ = 0.302 of exact exchange, by the film's calculated ε∞, and HISS is a double range-separated hybrid. An even number of electrons was relaxed without spin, and then tested for a lower magnetic state in r²SCAN, but in the hybrids only at saddles with a narrow gap. \"HSE06, relaxed\" is no single point, but has each structure converged again in HSE06. At each charge DFT relaxed starting structures about the site, and for a full shell that stayed there a learned potential proposed more. The lowest form at the site was taken, which needn't be the lowest in the cell. Where hops were searched, it then settled, step by step, into any lower minimum that it reaches with its electrons kept, either over less than 0.2 eV or, if that minimum is no hop away, by a way no higher than its lowest hop. Values are for the settled form unless they say otherwise. A vacancy lies at that O site of the perfect film which is left over when all O are matched to those by the least movement, so it can move while trapped electrons stay on some of the same metals. An ionised one often settles at another site, and its main level then includes that move. Annealing, which wasn't done, would let an ionised one find lower sites and the glass close up further about it, and so raise its levels. A hop moves an O or H by over 1.5 Å to another site, or changes what an H is bonded to. It keeps any trapped electrons at every minimum and saddle on its way, and in r²SCAN has a barrier back of at least 0.15 eV. Its barrier is r²SCAN's highest saddle over the start, with no zero-point energy or correction for images. Where it has several, those within 0.1 eV of that one were tested too, and some lower ones, as where its prefactor is large. Its rate adds the waiting time over any of them that lengthens the wait by a quarter or more in some method. An untested one may still be the slowest. A rate is along that one way, and counts no time in any minimum but the start. A hop's end may fall further. A single hop may be undone, so these aren't the activation energies of diffusion. Climbing-image nudged elastic bands (NEBs) ran towards the likeliest neighbouring minima. A saddle was sought at each hump, and any that converged was relaxed down both sides, until saddles, or NEBs with no hump, joined the two ends, or a few rounds had run. The lowest hops found are given, with each sort of end in turn. Rates are from harmonic transition-state theory with quantum modes and no thermal expansion, times Skodje and Truhlar's tunnelling factor for a parabolic barrier. A prefactor is one saddle's rate divided by exp(−barrier/kT), so it includes the zero-point energy, which the barrier leaves out. Every method's rate has r²SCAN's prefactor, in which any other mode within 15 cm⁻¹ of zero counts as 15. The modes are the whole cell's, at the lower cutoff. Structures and charges are r²SCAN's. In, Ga and Zn count as bonded to O within 2.65, 2.35 and 2.5 Å, and to H within 2.45, 2.2 and 2.25. A bond to O is broken or made if it passes that by 0.15 Å on both sides. Coordinates are in Å from the O, the vacant site, the H or the middle of two H.", "film's_making": "The film is modelled by 7 cubic, periodic and stoichiometric cells of 156 atoms, with no surface and no hydrogen of their own. A learned potential cooled each from a melt, at 30 K/ps from 1,900 to 700 K, at no pressure. Most compositions were cooled more slowly, but those like this one then tend to crystallise. 1 more of this film's cells was dropped for beginning to crystallise. r²SCAN relaxed the cells to zero pressure, though a cube keeps a shear stress of about 1 GPa, and aged them: it put a vacancy (neutral, and +2) or a proton at each O, or a hydride beside each metal atom, relaxed, undid that and relaxed again, and kept any form that was over 0.04 eV lower with no O–O or metal–metal bond. A wider search can still find lower ones. A sputtered or ALD film isn't made so, and its structure may differ.", "known_errors": "At 34 sites r²SCAN's search was repeated with twice the effort and another seed. Of their 50 lowest barriers, 37 stayed within 0.05 eV. The rest moved by a median of 24%, and three several-fold, mostly as the defect began in another form. At the full cutoff and with opposite finite differences, 12 hops' r²SCAN prefactors moved by 0.08 of a decade (root mean square; 20%), but the harmonic approximation itself wasn't tested. Converged again in cells eight times as large, in r²SCAN at the lower cutoff, 61 barriers moved by 0.10 eV (root mean square; 12% of their mean), and most where the defect rearranges the film widely. Nine more had saddles whose filled level lay over r²SCAN's conduction edge or within 0.3 eV of it, and at least four of those ionised. Even with their electrons kept at the defect, the nine fell by 25% on average (17% in HSE06 at those structures), and two by over 75%. At the same structures, 31 r²SCAN barriers differed in VASP by 0.05 eV (root mean square; 6%). Against the RPA at the same structures, 36 barriers of defects with H were on average 12% lower in r²SCAN, and 7 to 8% in HSE06 and DD-PBE0, while HISS's scattered by 12%. For 24 of bare vacancies, the root mean square difference was 5% in HSE06 and DD-PBE0, 10% in r²SCAN and 14% in HISS. ", "lab_check": "We found no measured barrier or rate that is known to be this defect's, so these values are unchecked. Models of films' anneals and transistors' drift that were built on like calculations have missed their tests against measurements.", "cell": {"atoms": "Ga24 Zn48 O84", "side_Å": 12.61, "film's_density_g/cm³": 5.14}, "site": "cell 3, site 96 (GaZn3), an O that was chosen at random, apart from its cell's others", "charges": [{"charge": "+2", "start": {"vacant_O_site_in_the_perfect_film": {"its_metals_(and_how_many_O_each_has)": "Ga at 1.88 Å (4 O), Zn at 1.95 Å (4 O), Zn at 2.00 Å (4 O), Zn at 2.13 Å (5 O)", "Bader_charge_e": -1.31, "electron's_potential_energy_over_the_mean_at_O_eV": 0.03}}, "search": "10 relaxations at neighbouring places, 14 NEBs and 20 saddles", "hops": [{"hop": "the vacancy moves", "saddles_on_the_way": 2, "film's_change": {"furthest_move": "O by 1.63 Å", "move_over_0.5_Å": "5 O and 4 Zn", "bonds_broken": "6 Zn–O", "bonds_made": "1 Ga–O and 3 Zn–O"}, "saddle": {"its_unstable_mode_moves_most": "O", "moving_O's_metals": "Zn at 1.79 Å (3 O), Zn at 1.90 Å (4 O), Zn at 1.95 Å (4 O)", "atoms_within_3.5_Å_of_the_moving_O_xyz": "O 0.00 0.00 0.00; Zn 1.56 0.72 0.47; Zn -0.76 -1.53 -0.83; Zn -1.70 0.66 0.71; O -2.63 -0.95 -0.47; O -1.30 1.19 2.45; O -2.39 1.74 -0.76; Zn -0.73 2.68 -1.32; O -0.31 -1.64 -2.67; O -0.83 -3.05 0.41; Zn 1.08 -2.85 1.02; O 1.91 1.28 2.33; O 3.22 1.35 -0.13", "imaginary_wavenumber_cm⁻¹": 72}, "end": {"metals_about_the_emptied_site": "Zn4"}, "end_over_the_start_eV": {"r²SCAN": -0.09, "HSE06": -0.12, "DD-PBE0": -0.15, "HISS": -0.29, "HSE06, relaxed": -0.12}, "barrier_eV": {"r²SCAN": 0.32, "HSE06": 0.33, "DD-PBE0": 0.32, "HISS": 0.22, "HSE06, relaxed": 0.34}, "barrier's_range_across_methods": {"eV": 0.12, "percent_of_their_mean": 38}, "zero-point_change_eV": 0.03, "other_saddles_that_slow_it": [{"over_r²SCAN's_highest_eV": {"r²SCAN": -0.1, "HSE06": -0.06, "DD-PBE0": -0.02, "HISS": 0.15}, "imaginary_wavenumber_cm⁻¹": 85, "zero-point_change_eV": -0.05, "prefactor_THz": {"100 °C": 32.0, "250 °C": 27.0, "400 °C": 25.0}}], "rates": {"100 °C": {"prefactor_THz": 1.1, "log10_of_the_rate_per_second": {"r²SCAN": 7.7, "HSE06": 7.6, "DD-PBE0": 7.7, "HISS": 8.4, "HSE06, relaxed": 7.5}, "range_in_decades": 0.9}, "250 °C": {"prefactor_THz": 1.3, "log10_of_the_rate_per_second": {"r²SCAN": 9.0, "HSE06": 8.9, "DD-PBE0": 9.0, "HISS": 9.6, "HSE06, relaxed": 8.9}, "range_in_decades": 0.8}, "400 °C": {"prefactor_THz": 1.5, "log10_of_the_rate_per_second": {"r²SCAN": 9.7, "HSE06": 9.7, "DD-PBE0": 9.8, "HISS": 10.3, "HSE06, relaxed": 9.6}, "range_in_decades": 0.6}}, "notes": ["Its rates count the other saddle given too, while the barrier and the prefactor beside them are those of r²SCAN's highest alone. A height over it is from single points at both saddles, as the search left them, with spin tested only at a narrow gap. Relaxed HSE06 takes HSE06's."]}, {"hop": "the vacancy moves", "saddles_on_the_way": 1, "film's_change": {"furthest_move": "O by 2.04 Å", "move_over_0.5_Å": "1 O, 1 Ga and 1 Zn", "bonds_broken": "1 Ga–O and 3 Zn–O", "bonds_made": "1 Ga–O and 2 Zn–O"}, "saddle": {"its_unstable_mode_moves_most": "O", "moving_O's_metals": "Zn at 1.83 Å (3 O), Zn at 1.93 Å (4 O), Zn at 2.09 Å (5 O)", "atoms_within_3.5_Å_of_the_moving_O_xyz": "O 0.00 0.00 0.00; Zn -0.19 1.14 1.41; Zn 1.53 -0.93 -0.73; Zn -1.92 -0.64 -0.49; O 0.49 -0.53 -2.44; O -2.18 1.11 0.94; Ga -0.23 1.14 -2.36; Zn 0.02 -1.80 2.33; O -1.44 -2.27 -1.57; O 1.66 -2.79 -0.86; O -0.55 -3.16 1.22; O -1.62 2.23 -2.04; Zn -2.10 2.72 -0.24; O 3.35 -0.17 -0.98", "imaginary_wavenumber_cm⁻¹": 144}, "end": {"metals_about_the_emptied_site": "Zn4"}, "end_over_the_start_eV": {"r²SCAN": -0.45, "HSE06": -0.55, "DD-PBE0": -0.61, "HISS": -0.78, "HSE06, relaxed": -0.55}, "barrier_eV": {"r²SCAN": 0.55, "HSE06": 0.56, "DD-PBE0": 0.55, "HISS": 0.52, "HSE06, relaxed": 0.56}, "barrier's_range_across_methods": {"eV": 0.04, "percent_of_their_mean": 8}, "zero-point_change_eV": 0.01, "rates": {"100 °C": {"prefactor_THz": 0.9, "log10_of_the_rate_per_second": {"r²SCAN": 4.6, "HSE06": 4.4, "DD-PBE0": 4.5, "HISS": 4.9, "HSE06, relaxed": 4.3}, "range_in_decades": 0.6}, "250 °C": {"prefactor_THz": 1.0, "log10_of_the_rate_per_second": {"r²SCAN": 6.7, "HSE06": 6.6, "DD-PBE0": 6.7, "HISS": 7.0, "HSE06, relaxed": 6.6}, "range_in_decades": 0.4}, "400 °C": {"prefactor_THz": 1.1, "log10_of_the_rate_per_second": {"r²SCAN": 7.9, "HSE06": 7.8, "DD-PBE0": 7.9, "HISS": 8.1, "HSE06, relaxed": 7.8}, "range_in_decades": 0.3}}}, {"hop": "the vacancy moves", "saddles_on_the_way": 1, "film's_change": {"furthest_move": "O by 2.35 Å", "move_over_0.5_Å": "3 O, 1 Ga and 4 Zn", "bonds_broken": "2 Ga–O and 5 Zn–O", "bonds_made": "1 Ga–O and 3 Zn–O"}, "saddle": {"its_unstable_mode_moves_most": "O", "moving_O's_metals": "Ga at 1.81 Å (4 O), Zn at 1.84 Å (4 O)", "atoms_within_3.5_Å_of_the_moving_O_xyz": "O 0.00 0.00 0.00; Ga -1.25 -0.89 -0.96; Zn 1.61 -0.86 0.24; O 2.68 0.80 0.35; Zn 1.93 1.69 -1.26; O -0.69 -2.66 -0.82; O -2.93 -0.31 -0.54; O 0.38 2.79 -1.23; O -1.32 -0.26 -2.82; Zn 0.50 -0.05 -3.15; Zn -1.05 2.26 2.35; Zn -1.21 -1.43 2.90; Zn -3.22 0.18 1.28; O 0.70 2.84 1.90; O 2.23 -2.63 0.61", "imaginary_wavenumber_cm⁻¹": 106}, "end": {"metals_about_the_emptied_site": "GaZn3"}, "end_over_the_start_eV": {"r²SCAN": -0.21, "HSE06": -0.29, "DD-PBE0": -0.25, "HISS": -0.29, "HSE06, relaxed": -0.28}, "barrier_eV": {"r²SCAN": 0.69, "HSE06": 0.69, "DD-PBE0": 0.71, "HISS": 0.68, "HSE06, relaxed": 0.69}, "barrier's_range_across_methods": {"eV": 0.03, "percent_of_their_mean": 4}, "zero-point_change_eV": 0.02, "rates": {"100 °C": {"prefactor_THz": 0.79, "log10_of_the_rate_per_second": {"r²SCAN": 2.5, "HSE06": 2.6, "DD-PBE0": 2.3, "HISS": 2.7, "HSE06, relaxed": 2.6}, "range_in_decades": 0.4}, "250 °C": {"prefactor_THz": 0.93, "log10_of_the_rate_per_second": {"r²SCAN": 5.3, "HSE06": 5.4, "DD-PBE0": 5.1, "HISS": 5.4, "HSE06, relaxed": 5.3}, "range_in_decades": 0.3}, "400 °C": {"prefactor_THz": 1.0, "log10_of_the_rate_per_second": {"r²SCAN": 6.8, "HSE06": 6.9, "DD-PBE0": 6.7, "HISS": 6.9, "HSE06, relaxed": 6.8}, "range_in_decades": 0.2}}}]}, {"charge": "0", "start": {"vacant_O_site_in_the_perfect_film": {"its_metals_(and_how_many_O_each_has)": "Ga at 1.88 Å (4 O), Zn at 1.95 Å (4 O), Zn at 2.00 Å (4 O), Zn at 2.13 Å (5 O)", "Bader_charge_e": -1.31, "electron's_potential_energy_over_the_mean_at_O_eV": 0.03}, "trapped_electrons": {"of_the_highest_filled_level": "Zn with 3 O has 17% (and gains 0.53 e), Zn with 3 O has 12% (and gains 0.38 e), Zn with 3 O has 11% (and gains 0.33 e)", "closest_of_those_metals": "Zn–Zn at 2.43 Å, against 2.90 in the perfect film"}}, "search": "11 relaxations at neighbouring places, 14 NEBs and 15 saddles", "ionising": "It can give electrons to the conduction band. In r²SCAN the lowest such way found has its top 0.79 eV over the start. That is only an upper bound, and has no rate, since the band lies well over its true edge at this k-point. That way is lower than any hop that was found at this charge, so in r²SCAN it would probably ionise first.", "hops": [{"hop": "the vacancy moves", "saddles_on_the_way": 4, "film's_change": {"furthest_move": "O by 2.64 Å", "move_over_0.5_Å": "7 O, 1 Ga and 9 Zn", "bonds_broken": "2 Ga–O and 6 Zn–O", "bonds_made": "7 Zn–O"}, "saddle": {"its_unstable_mode_moves_most": "O", "moving_O's_metals": "Ga at 1.82 Å (3 O), Zn at 2.04 Å (5 O), Zn at 2.07 Å (4 O)", "atoms_within_3.5_Å_of_the_moving_O_xyz": "O 0.00 0.00 0.00; Ga -1.24 -1.29 -0.30; Zn 1.54 -1.33 -0.17; Zn -1.01 1.14 1.41; Zn 1.63 1.22 -1.60; O 2.60 0.33 -0.13; O 0.02 -2.58 -0.84; O 0.47 2.43 1.37; Zn 2.11 1.35 1.48; O 0.13 2.40 -1.65; O -2.84 -0.85 -1.07; Zn -1.79 -1.49 2.26; Zn -3.29 -0.16 0.75; O -2.79 1.81 1.00; Ga 0.07 3.47 -0.14", "imaginary_wavenumber_cm⁻¹": 65}, "end": {"trapped_electrons": {"of_the_highest_filled_level": "Ga with 3 O has 22% (and gains 0.77 e), Zn with 4 O has 14% (and gains 0.27 e)", "closest_of_those_metals": "Ga–Zn at 2.45 Å, against 3.60 in the perfect film"}, "metals_about_the_emptied_site": "GaZn3"}, "end_over_the_start_eV": {"r²SCAN": 0.4, "HSE06": 0.3, "DD-PBE0": 0.35, "HISS": 0.38, "HSE06, relaxed": 0.3}, "barrier_eV": {"r²SCAN": 1.33, "HSE06": 1.31, "DD-PBE0": 1.41, "HISS": 1.59, "HSE06, relaxed": 1.3}, "barrier's_range_across_methods": {"eV": 0.29, "percent_of_their_mean": 21}, "zero-point_change_eV": -0.11, "rates": {"100 °C": {"prefactor_THz": 1500.0, "log10_of_the_rate_per_second": {"r²SCAN": -2.8, "HSE06": -2.5, "DD-PBE0": -3.8, "HISS": -6.3, "HSE06, relaxed": -2.4}, "range_in_decades": 4.0}, "250 °C": {"prefactor_THz": 1000.0, "log10_of_the_rate_per_second": {"r²SCAN": 2.2, "HSE06": 2.4, "DD-PBE0": 1.5, "HISS": -0.3, "HSE06, relaxed": 2.5}, "range_in_decades": 2.8}, "400 °C": {"prefactor_THz": 860.0, "log10_of_the_rate_per_second": {"r²SCAN": 5.0, "HSE06": 5.2, "DD-PBE0": 4.4, "HISS": 3.0, "HSE06, relaxed": 5.2}, "range_in_decades": 2.2}}, "notes": ["At the end, in r²SCAN, the highest filled level lies over the conduction edge or within 0.3 eV of it, so in a larger cell the band may take its electrons."]}]}], "note_on_the_runs": "A run of rough relaxations has up to four, with the time of all and the steps of the longest.", "run_times": ["rough r²SCAN relaxations of a search, in our DFT code, 6 runs (155 atoms): 231 to 798 s each on 4 vCPUs (AMD EPYC, Intel Xeon).", "rough r²SCAN bands, with their saddles and descents, in our DFT code, 26 runs (155 atoms): 269 to 4,985 s each on 4 vCPUs (AMD EPYC, Intel Xeon).", "r²SCAN saddle search and single point, in our DFT code, 4 runs (155 atoms): 177 to 286 s each on 8 vCPUs (AMD EPYC, Intel Xeon).", "single points in HSE06, DD-PBE0, HISS, with the search for lower states, in our DFT code, 8 runs (155 atoms): 36 to 91 s each on one H100.", "HSE06 saddle search and single point, in our DFT code, 4 runs (155 atoms): 22 to 38 s each on one H100.", "r²SCAN relaxation and single point, in our DFT code, 5 runs (155 atoms): 138 to 514 s each on 8 vCPUs (AMD EPYC, Intel Xeon).", "HSE06 relaxation and single point, in our DFT code, 4 runs (155 atoms): 21 to 25 s each on one H100.", "the whole cell's rough r²SCAN force constants, by finite differences, in our DFT code, 7 runs (155 atoms): 140 to 205 s each on one H100.", "rough r²SCAN bands, with their saddles and descents, in our DFT code, 2 runs (155 atoms): 149 to 245 s each on 8 vCPUs (AMD EPYC, Intel Xeon).", "single points in r²SCAN, HSE06, DD-PBE0, HISS, with the search for lower states, in our DFT code, 2 runs (155 atoms): 41 to 49 s each on one H100."]}